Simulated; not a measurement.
{"formula": "HfZrIr6", "space_group": "P4/mmm", "property": "plasma frequency and Fermi velocity", "method": {"name": "r²SCAN", "program": "The DFT code and BoltzTraP2 26.3.1", "known_error": "In our tests on 28 metals, its plasma frequencies missed the measured ones by 13% in the median and were mostly too high, most of all in the magnets Fe and FeSn, at 1.7 and 2.6 times the measured."}, "notes": ["BoltzTraP2 interpolated the bands from 2574 irreducible k-points. The sums over the Fermi surface are at 300 K, without spin–orbit coupling. The plasma frequency is Drude's, unscreened. All electrons are taken to have one mean free path λ, which isn't calculated. Correlations that make electrons heavier are left out."], "values": {"plasma_frequency_eV": 5.85, "rms_fermi_velocity_1e5_m_per_s": 5.61, "resistivity_times_mean_free_path_1e-16_ohm_m2": 8.76, "lowest_plasma_frequency_eV": 5.78, "highest_plasma_frequency_eV": 6.0, "resistivity_times_mean_free_path_along_best_axis_1e-16_ohm_m2": 8.41, "resistivity_times_mean_free_path_along_worst_axis_1e-16_ohm_m2": 8.94}, "structure": {"cell": {"a": 5.585, "c": 3.949}, "sites": [["Hf", "1a", 0, 0, 0], ["Zr", "1c", 0.5, 0.5, 0], ["Ir", "2f", 0, 0.5, 0], ["Ir", "4k", 0.2489, 0.2489, 0.5]], "relaxed_in": "r²SCAN", "starting_structure": "a guess, made by putting other elements into another crystal's structure, and relaxing or resizing it with learned potentials"}, "ground_state": {"method": "r²SCAN", "program": "dft", "energy_above_hull_meV_per_atom": 1, "magnetic_order": "none"}, "notes_on_the_results": {"notes": ["The plasma frequency is 5.78 eV in the ab plane and 6.00 along c, with a root mean square of 5.85. On their own k-mesh, these sums have 0.64 states per eV and atom at the Fermi level.", "The resistivity times λ is 8.94 × 10⁻¹⁶ Ω m² in the ab plane and 8.41 along c, with a harmonic mean of 8.76."]}, "run_times": {"this_property": ["r²SCAN single point with band energies, 2 runs (8 atoms, 350 k-points): 13 s (bands at 70 k-points) and 19 s (bands at 168 k-points) on 4 vCPUs (AMD EPYC).", "r²SCAN single point with band energies, 8 runs (8 atoms, 350 k-points): from 10 s (bands at 415 k-points) to 20 s (bands at 320 k-points) on 16 vCPUs (AMD EPYC), summing to 2.0 min.", "BoltzTraP2, band interpolation and Boltzmann transport, 5 runs (8 atoms, 9 bands): from 7 s (70 irreducible k-points) to 56 s (2,574 irreducible k-points) on 4 vCPUs (AMD EPYC), summing to 1.8 min.", "Together these used 41 vCPU-minutes."]}}